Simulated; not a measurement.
{"property": "ideal tensile strength", "host": "HfO2", "host_structure": "tetragonal", "load": "tension along [1 0 0]", "series": ["Ideal strengths of tetragonal HfO2", "The ideal strength of tetragonal crystals in tension along [1 0 0]"], "definition": "The crystal is stretched along [1 0 0], which is z, with its atoms and the other five stresses relaxed. The x axis is along [0 1 0]. The ideal strength is the first peak of the true stress against the engineering strain, along a path that keeps the cell's periodicity and the symmetry that the load leaves. It is an upper bound for a crystal with no defects, and real ones usually fail far below it.", "method": "r²SCAN, PBEsol and RPBE each relaxed the crystal and followed its own path, in VASP 6.6.1 (a patched build), in a cell of 6 atoms with 256 k-points and Gaussian smearing of 0.07 eV. All values are from plane waves to 600 eV and the PAW datasets Hf_sv_GW and O_GW_new. Stresses were corrected for the basis's Pulay stress. An optimiser of ours relaxed whatever the load's symmetry leaves free, until what was left should change the stress by about 1% or 0.02 GPa, though a point, even the peak, can be some 6% high where the crystal is about to give way. The highest point was then nudged, within that symmetry, and relaxed again more tightly. A fall of under 2% or 0.03 GPa isn't counted as a peak. The peak is the highest calculated point, so its strain can be off by half a step, and its stress can be about 2% low. HSE06 is a single point at r²SCAN's peak, on 54 k-points. Its stress is the slope of its energy along that path, with r²SCAN's change to the finer mesh added, so it only estimates its own peak. The runs had no spin. r²SCAN's path was tested near its highest stress, and further back if it was unstable there. The test took the phonons by finite displacements (Phonopy), at the 4 wavevectors of a supercell of 24 atoms with 27 k-points, and long waves in every direction from the elastic constants under that stress. It misses instabilities at other wavevectors, and any that has healed by that strain. Wavevectors are in the conventional cell's reciprocal vectors. A long wave's stiffness isn't given where a phonon at Γ is imaginary. Gaps are those on the k-mesh. There is no spin–orbit coupling, zero-point motion or temperature.", "known_errors": "On the cases calculated so far, the main method missed its check against published measurements, most of them taken from abstracts or at second hand: the limit in tension should be at least the strength of the best whiskers, nanowires and sheets, and was 2.4 times that at the median of 31 axes. But it was over 10% below in 5, mostly fcc metals along [1 1 0], whose measurements are themselves doubtful. Over all, the order was right in 84% of the pairs whose measurements differ by over 30%. In a sample of cases, a finer k-mesh with less smearing moved most peaks by under 1%, but several metals' by up to 7%. Where a curve pauses, the mesh can also decide whether that pause counts as the first peak, and so change the value severalfold. Single points in a second code, our DFT code, on the same structures gave most peak stresses within 2%, and all over 1 GPa within 6%. Where PBEsol's peak was estimated in the same way as HSE06's, as a test, it missed that functional's own by 1% at the median, but by over 10% in a few cases.", "doubts": ["Some of these results are doubtful; see the notes after them."], "peak_stress_GPa": {"r2SCAN": 31.1, "PBEsol": 30.1, "RPBE": 10.2, "HSE06": 29.8}, "agreement": "The methods span 20.9 GPa, or 83% of their mean size.", "strain_at_the_peak_percent": {"r2SCAN": 35.0, "PBEsol": 35.0, "RPBE": 8.6}, "how_the_path_ends": {"r2SCAN, PBEsol and RPBE": "The stress passes through a smooth peak."}, "earlier_instability": "In r²SCAN the path becomes unstable at about 1.08% strain and 2.62 GPa, which is 8% of its highest stress, by a soft phonon at Γ. Beyond that the crystal would leave this path. It may fail there, or turn into a less symmetric form that carries more, which wasn't followed.", "peak_stress_over_modulus_under_this_load_r2SCAN": 0.125, "unstrained_crystal": {"space_group": "P4_2/nmc (137)", "conventional_cell_to_which_the_indices_refer": {"r2SCAN": {"a_ang": 3.572, "c_ang": 5.181}, "PBEsol": {"a_ang": 3.565, "c_ang": 5.152}, "RPBE": {"a_ang": 3.626, "c_ang": 5.326}}, "modulus_under_this_load_from_the_elastic_constants_r2SCAN_GPa": 249, "the_same_from_a_parabola_through_the_path's_first_three_points_r2SCAN_GPa": 250, "structure_r2SCAN": {"cell_ang": [[0.0, 0.0, 3.572], [3.572, 0.0, 0.0], [0.0, 5.181, 0.0]], "atoms_ang": ["Hf 0.000 0.000 0.000", "Hf 1.786 2.590 1.786", "O 1.786 1.030 0.000", "O 1.786 3.620 0.000", "O 0.000 1.561 1.786", "O 0.000 4.151 1.786"]}}, "path_r2SCAN": {"columns": ["strain_percent", "stress_GPa", "energy_meV_per_atom", "volume_change_percent", "strain_along_x_percent", "strain_along_y_percent", "the_Hf–O_bond_that_stretches_most_ang", "gap_eV"], "rows": ["0.0 | -0.02 | 0.0 | 0.0 | 0.0 | 0.0 | 2.372 | 5.23", "1.0 | 2.43 | 0.8 | 0.3 | -0.6 | -0.1 | 2.388 | 5.18", "2.5 | 5.92 | 5.1 | 0.9 | -1.5 | -0.2 | 2.412 | 5.1", "5.0 | 11.3 | 19.5 | 1.9 | -2.8 | -0.1 | 2.459 | 5.0", "7.5 | 15.7 | 42.0 | 3.3 | -4.0 | 0.1 | 2.516 | 4.93", "10.0 | 19.2 | 70.7 | 4.9 | -5.2 | 0.6 | 2.586 | 4.86", "12.5 | 21.4 | 104.0 | 7.0 | -6.3 | 1.5 | 2.676 | 4.82", "15.0 | 22.7 | 139.9 | 9.7 | -7.3 | 2.9 | 2.79 | 4.9", "17.5 | 23.5 | 177.7 | 13.1 | -8.2 | 4.9 | 2.928 | 5.07", "20.0 | 25.0 | 217.8 | 16.3 | -9.0 | 6.5 | 3.045 | 5.21", "22.5 | 26.8 | 261.0 | 19.3 | -9.5 | 7.6 | 3.145 | 5.11", "25.0 | 28.4 | 307.2 | 22.0 | -9.9 | 8.3 | 3.221 | 4.97", "27.5 | 29.7 | 355.9 | 24.2 | -10.3 | 8.6 | 3.279 | 4.83", "30.0 | 30.5 | 406.4 | 26.5 | -10.7 | 9.0 | 3.337 | 4.7", "32.5 | 31.1 | 458.0 | 28.7 | -10.9 | 9.0 | 3.376 | 4.58", "35.0 | 31.1 | 509.9 | 31.2 | -11.2 | 9.4 | 3.427 | 4.42", "37.5 | 31.0 | 561.8 | 33.4 | -11.4 | 9.5 | 3.462 | 4.11", "40.0 | 30.5 | 612.9 | 35.7 | -11.6 | 9.7 | 3.504 | 3.82"]}, "tests_of_stability_r2SCAN": {"columns": ["strain_percent", "lowest_phonon", "stiffness_of_the_softest_long_wave_GPa"], "rows": ["1.0 | 0.61 THz at Γ | 9.7", "2.5 | 2.56i THz at Γ | –", "5.0 | 4.28i THz at Γ | –", "7.5 | 5.24i THz at Γ | –", "12.5 | 5.83i THz at Γ | –", "20.0 | 3.20i THz at Γ | –", "30.0 | 7.95i THz at Γ | –"]}, "path_PBEsol_strain_percent_and_stress_GPa": "0.0 -0.03; 1.0 2.41; 2.5 5.86; 5.0 11.2; 7.5 15.9; 10.0 19.6; 12.5 22.2; 15.0 23.2; 16.2 23.4; 17.5 23.6; 20.0 24.4; 22.5 26.0; 25.0 27.6; 27.5 28.7; 30.0 29.6; 32.5 30.0; 35.0 30.1; 37.5 29.8; 40.0 29.3", "path_RPBE_strain_percent_and_stress_GPa": "0.0 0.0; 1.0 1.79; 2.5 4.28; 5.0 7.73; 6.2 8.94; 7.5 9.83; 8.6 10.2; 9.3 10.1; 10.0 9.72; 12.5 4.43", "at_the_highest_stress_r2SCAN": {"space_group": "Pmmn (59)", "stresses_xx_yy_zz_yz_xz_xy_GPa_tension_positive": [0.0, 0.08, 31.1, 0.0, 0.0, 0.0], "bonds_in_the_cell_with_their_lengths_unstrained_and_here_ang": ["4 Hf–O: 2.37 to 3.43", "4 Hf–O: 2.06 to 2.48", "4 Hf–O: 2.06 to 1.96", "4 Hf–O: 2.37 to 2.19"], "structure": {"cell_ang": [[0.0, 0.0, 4.822], [3.172, 0.0, 0.0], [0.0, 5.67, 0.0]], "atoms_ang": ["Hf 0.000 -0.373 0.000", "Hf 1.586 3.208 2.411", "O 1.586 0.773 0.000", "O 1.586 3.785 0.000", "O 0.000 2.063 2.411", "O 0.000 4.721 2.411"]}}, "gaps_there_on_HSE06's_mesh_eV": {"HSE06": 5.23, "r2SCAN": 4.41}, "notes_on_the_results": {"doubts": ["The functionals peak at very different strains, so they may not fail in the same way."]}, "run_times": ["r²SCAN relaxation of the crystal, in VASP (6 atoms): 174 s on 16 vCPUs (AMD EPYC).", "r²SCAN relaxations along the path, in VASP (6 atoms): 1,308 s on 16 vCPUs (AMD EPYC).", "HSE06 single point at the peak, in VASP (6 atoms): 357 s on 32 vCPUs (AMD EPYC).", "r²SCAN single point at the peak, in VASP (6 atoms): 26 s on 16 vCPUs (AMD EPYC).", "r²SCAN phonons and stiffness of the unstrained crystal, in VASP (24 atoms): 403 s on 32 vCPUs (AMD EPYC).", "r²SCAN phonons and stiffness of the strained crystal, in VASP, 7 runs (24 atoms): 738 to 1,024 s each on 32 vCPUs (AMD EPYC).", "PBEsol relaxation of the crystal, in VASP (6 atoms): 78 s on 16 vCPUs (AMD EPYC).", "PBEsol relaxations along the path, in VASP (6 atoms): 545 s on 16 vCPUs (Intel Xeon).", "RPBE relaxation of the crystal, in VASP (6 atoms): 86 s on 16 vCPUs (AMD EPYC).", "RPBE relaxations along the path, in VASP (6 atoms): 656 s on 16 vCPUs (AMD EPYC)."]}